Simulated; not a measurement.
{"formula": "Ba2LaSbO6", "space_group": "C2/m", "property": "band gap", "method": {"name": "HSE06, without phonons or spin–orbit coupling, but for the values that name the coupling", "program": "dft", "known_error": "In our tests on crystals other than halides to which it gave 4 to 6 eV, HSE06 missed 14 measured band gaps by 0.4 eV on average, nearly always too narrow, and 28 edges of absorption by as much, either way."}, "notes": ["The change that spin–orbit coupling makes to the gap is from HSE06 made self-consistent with it.", "Coordinates of k are in the reciprocal axes of the conventional cell."], "structure": {"cell": {"a": 10.554, "b": 6.095, "c": 6.152, "beta": 125.24}, "sites": [["Ba", "4i", 0.2481, 0, 0.7441], ["La", "2a", 0, 0, 0], ["Sb", "2d", 0, 0.5, 0.5], ["O", "4i", 0.2721, 0, 0.2139], ["O", "8j", 0.0312, 0.2689, 0.3045]], "relaxed_in": "r²SCAN", "starting_structure": "a guess, made by putting other elements into a known structure and scaling its cell"}, "values": {"band_gap_eV": 5.8, "gap_type": "indirect, but nearly direct", "valence_top_at": "zone-boundary point k = (0.5, 0.5, −0.5)", "conduction_bottom_at": "zone-boundary point k = (1, 0, 0)", "least_direct_gap_eV": 5.83, "least_direct_gap_at": "zone-boundary point k = (1, 0, 0)", "band_gap_with_spin_orbit_eV": 5.81, "least_direct_gap_with_spin_orbit_eV": 5.83}, "ground_state": {"method": "r²SCAN", "program": "dft", "energy_above_hull_meV_per_atom": 0, "band_gap_eV": 4.79, "band_gap_with_spin_orbit_eV": 4.8, "magnetic_order": "none"}, "notes_on_the_results": {"notes": ["The remaining notes are on the crystal's structure and ground state.", "The crystal's relaxation began in space group P2_1/c with 20 atoms in the primitive cell, and ended within 0.03 Å of the higher symmetry of space group C2/m."]}, "run_times": {"this_property": ["HSE06 single point with band energies, 2 runs (10 atoms, 3×3×3 k-mesh): 9 s (bands at 2 k-points) and 11 s (bands at 6 k-points) on 16 vCPUs (Intel Xeon).", "HSE06+SOC single point with band energies (10 atoms, 3×3×3 k-mesh, bands at 2 k-points): 42 s on 16 vCPUs (Intel Xeon).", "Together these used 17 vCPU-minutes."]}}